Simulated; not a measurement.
{"series": "Si in place of Nb at the dislocations of Nb", "what_changes": "the dislocation", "about": "These values are gathered from the members' own records, and the series may have further members that aren't given here. A pair of members is compared in the methods that have both. The methods disagree on it if two put it in opposite orders, each by more than any stated margin, and it's otherwise too close to tell if one is within that margin. Signs are counted likewise. A percentage is null where the mean size is within the margin. Agreement between methods doesn't show that they're right.", "quantities": [{"quantity": "the binding energy at the best place found, in eV (positive for attraction)", "methods_and_checks": ["Plane-wave PAW DFT, on periodic arrays of dislocations 1 to 4 nm apart. PBEsol relaxed the structures, or RPBE those of Fe, Co and Ni, and the other methods are single points. This kind of calculation narrowly missed its check against measurements. r²SCAN gave 9 of 13 bindings within a factor of 1.5 (median error 18%), while H in Al, N in Fe, O in Ta and Ag in Al were 36 to 70% too weak. Differences between like cases had 13 of 16 signs right, but a median error of 53%, where 50% was allowed. That covers only the hosts Al, Fe, Ni, Cu, Ag, Ta and W."], "members": [{"member": "1/2⟨111⟩ edge dislocation", "PBEsol": 0.71, "r²SCAN": 0.75, "RPBE": 0.74}, {"member": "1/2⟨111⟩ screw dislocation", "PBEsol": 0.2, "r²SCAN": 0.25, "RPBE": 0.26}, {"member": "1/2⟨111⟩ 71° mixed dislocation", "PBEsol": 0.74, "r²SCAN": 0.81, "RPBE": 0.79}], "agreement": {"margin": 0.03, "all methods": {"on_each_member's_sign": {"agree": 3, "disagree": 0}, "on_each_pair's_order": {"agree": 2, "disagree": 0, "too_close_to_tell": 1}}, "r²SCAN against PBEsol": {"on_each_member's_sign": {"agree": 3, "disagree": 0}, "on_each_pair's_order": {"agree": 2, "disagree": 0, "too_close_to_tell": 1}, "mean_difference": 0.0533, "mean_absolute_difference_as_percent_of_the_mean_size": 9.7, "mean_absolute_difference_in_changes_between_members_as_percent_of_their_mean_size": 5.6}, "RPBE against PBEsol": {"on_each_member's_sign": {"agree": 3, "disagree": 0}, "on_each_pair's_order": {"agree": 2, "disagree": 0, "too_close_to_tell": 1}, "mean_difference": 0.0467, "mean_absolute_difference_as_percent_of_the_mean_size": 8.5, "mean_absolute_difference_in_changes_between_members_as_percent_of_their_mean_size": 5.6}}}]}